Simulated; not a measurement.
{"formula": "Cs2KAsO4", "space_group": "P2_1/m", "property": "effective masses", "method": {"name": "r²SCAN without spin–orbit coupling or phonons, as the bare bands' conductivity masses, averaged over each edge's carriers at 300 K", "program": "The DFT code and BoltzTraP2 26.3.1", "known_error": "We have no test on bands as narrow as its holes', whose masses depend strongly on the functional, and whose real carriers often hop as small polarons, while in our tests the electrons' masses of 12 semiconductors were 8% off HSE06's."}, "notes": ["A carrier's mass is the harmonic mean over directions.", "The distance to the next band is the least at one k-point, among the states within 0.1 eV of the edge.", "Coordinates of k are in the reciprocal axes of the conventional cell.", "The remaining notes are on the crystal's structure and ground state.", "The gap in r²SCAN is typically 20 to 30% too narrow, by our tests."], "values": {"electron_mass_mₑ": 0.44, "electron_masses_by_direction_mₑ": {"at 25° from a": 0.41, "along b": 0.45, "at 13° from [101]": 0.46}, "electron_density_of_states_mass_mₑ": 0.43, "effective_density_of_conduction_states_at_300_K_per_cm3": 7.1e+18, "conduction_bottom_at": "Γ", "distance_to_the_next_conduction_band_eV": 1.46, "hole_mass_mₑ": 18, "hole_masses_by_direction_mₑ": {"normal to the ab plane": 9.8, "along b": 22, "along a": 47}, "hole_density_of_states_mass_mₑ": 21, "effective_density_of_valence_states_at_300_K_per_cm3": 2.5e+21, "valence_top_at": "near k = (0, 0.33, 0)", "distance_to_the_next_valence_band_eV": 0.0}, "structure": {"cell": {"a": 6.567, "b": 6.413, "c": 8.231, "beta": 91.57}, "sites": [["Cs", "2e", 0.1079, 0.25, 0.1794], ["Cs", "2e", 0.6857, 0.25, 0.494], ["K", "2e", 0.6212, 0.25, 0.9673], ["As", "2e", 0.1909, 0.25, 0.737], ["O", "2e", 0.1971, 0.25, 0.5315], ["O", "2e", 0.9474, 0.25, 0.802], ["O", "4f", 0.3127, 0.0351, 0.8137]], "relaxed_in": "r²SCAN", "starting_structure": "a guess, made by putting other elements into another crystal's structure, and relaxing or resizing it with learned potentials"}, "ground_state": {"method": "r²SCAN", "program": "dft", "energy_above_hull_meV_per_atom": 0, "magnetic_order": "none"}, "run_times": {"this_property": ["r²SCAN single point with band energies, 6 runs (16 atoms, 36 k-points): from 7 s (bands at 48 k-points) to 19 s (bands at 320 k-points) on 16 vCPUs, summing to 82 s.", "r²SCAN single point with band energies (16 atoms, 36 k-points, bands at 1 k-point): 11 s on 4 vCPUs (Intel Xeon).", "BoltzTraP2, band interpolation and Boltzmann transport (16 atoms, 7 bands, 471 irreducible k-points): 15 s on 4 vCPUs (Intel Xeon).", "Together these used 24 vCPU-minutes."]}}